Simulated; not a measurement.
{"formula": "LaIr2GaSn", "space_group": "P4/nmm", "property": "plasma frequency and Fermi velocity", "method": {"name": "r²SCAN", "program": "The DFT code and BoltzTraP2 26.3.1", "known_error": "In our tests on 28 metals, its plasma frequencies missed the measured ones by 13% in the median and were mostly too high, most of all in the magnets Fe and FeSn, at 1.7 and 2.6 times the measured."}, "notes": ["BoltzTraP2 interpolated the bands from 105 irreducible k-points. The sums over the Fermi surface are at 300 K, without spin–orbit coupling. The plasma frequency is Drude's, unscreened. All electrons are taken to have one mean free path λ, which isn't calculated. Correlations that make electrons heavier are left out."], "structure": {"origin_choice": 2, "cell": {"a": 4.377, "c": 10.701}, "sites": [["La", "2c", 0.25, 0.25, 0.2597], ["Ir", "2a", 0.75, 0.25, 0], ["Ir", "2c", 0.25, 0.25, 0.6187], ["Ga", "2b", 0.75, 0.25, 0.5], ["Sn", "2c", 0.25, 0.25, 0.8647]], "relaxed_in": "r²SCAN", "starting_structure": "a guess, made by putting other elements into a known structure and scaling its cell"}, "values": {"plasma_frequency_eV": 3.64, "rms_fermi_velocity_1e5_m_per_s": 3.91, "resistivity_times_mean_free_path_1e-16_ohm_m2": 15.7, "lowest_plasma_frequency_eV": 2.98, "highest_plasma_frequency_eV": 3.93, "resistivity_times_mean_free_path_along_best_axis_1e-16_ohm_m2": 13.9, "resistivity_times_mean_free_path_along_worst_axis_1e-16_ohm_m2": 21.5}, "ground_state": {"method": "r²SCAN", "program": "dft", "energy_above_hull_meV_per_atom": 44, "magnetic_order": "none"}, "notes_on_the_results": {"notes": ["The plasma frequency is 3.93 eV in the ab plane and 2.98 along c, with a root mean square of 3.64. On their own k-mesh, these sums have 0.68 states per eV and atom at the Fermi level.", "The resistivity times λ is 13.9 × 10⁻¹⁶ Ω m² in the ab plane and 21.5 along c, with a harmonic mean of 15.7."]}, "run_times": {"this_property": ["r²SCAN single point with band energies (10 atoms, 256 k-points, bands at 50 k-points): 23 s on 4 vCPUs (AMD EPYC).", "r²SCAN single point with band energies, 2 runs (10 atoms, 256 k-points): 11 s (bands at 105 k-points) and 18 s (bands at 320 k-points) on 16 vCPUs (AMD EPYC).", "BoltzTraP2, band interpolation and Boltzmann transport, 2 runs (10 atoms, 7 bands): 5 s (50 irreducible k-points) and 5 s (105 irreducible k-points) on 4 vCPUs (Intel Xeon).", "Together these used 9.9 vCPU-minutes."]}}